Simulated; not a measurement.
{"formula": "BaIn7", "space_group": "P4/mmm", "property": "plasma frequency and Fermi velocity", "method": {"name": "r²SCAN", "program": "The DFT code and BoltzTraP2 26.3.1", "known_error": "In our tests on 28 metals, its plasma frequencies missed the measured ones by 13% in the median and were mostly too high, most of all in the magnets Fe and FeSn, at 1.7 and 2.6 times the measured."}, "notes": ["BoltzTraP2 interpolated the bands from 1430 irreducible k-points. The sums over the Fermi surface are at 300 K, without spin–orbit coupling. The plasma frequency is Drude's, unscreened. All electrons are taken to have one mean free path λ, which isn't calculated. Correlations that make electrons heavier are left out."], "structure": {"cell": {"a": 5.255, "c": 8.631}, "sites": [["Ba", "1a", 0, 0, 0], ["In", "1b", 0, 0, 0.5], ["In", "2h", 0.5, 0.5, 0.1634], ["In", "4i", 0, 0.5, 0.3225]], "relaxed_in": "r²SCAN", "starting_structure": "a guess, made by putting other elements into another crystal's structure, and relaxing or resizing it with learned potentials"}, "values": {"plasma_frequency_eV": 4.98, "rms_fermi_velocity_1e5_m_per_s": 9.84, "resistivity_times_mean_free_path_1e-16_ohm_m2": 21.7, "lowest_plasma_frequency_eV": 2.47, "highest_plasma_frequency_eV": 5.84, "resistivity_times_mean_free_path_along_best_axis_1e-16_ohm_m2": 16.4, "resistivity_times_mean_free_path_along_worst_axis_1e-16_ohm_m2": 62.7}, "ground_state": {"method": "r²SCAN", "program": "dft", "energy_above_hull_meV_per_atom": 0, "magnetic_order": "none"}, "notes_on_the_results": {"notes": ["The plasma frequency is 5.84 eV in the ab plane and 2.47 along c, with a root mean square of 4.98. On their own k-mesh, these sums have 0.29 states per eV and atom at the Fermi level.", "The resistivity times λ is 16.4 × 10⁻¹⁶ Ω m² in the ab plane and 62.7 along c, with a harmonic mean of 21.7."]}, "run_times": {"this_property": ["r²SCAN single point with band energies, 2 runs (8 atoms, 192 k-points): 15 s (bands at 42 k-points) and 17 s (bands at 90 k-points) on 4 vCPUs (AMD EPYC).", "r²SCAN single point with band energies, 7 runs (8 atoms, 192 k-points): from 8 s (bands at 220 k-points) to 24 s (bands at 1,430 k-points) on 16 vCPUs (AMD EPYC), summing to 1.8 min.", "BoltzTraP2, band interpolation and Boltzmann transport, 5 runs (8 atoms, 5 bands): from 8 s (220 irreducible k-points) to 20 s (1,430 irreducible k-points) on 4 vCPUs (AMD EPYC), summing to 60 s.", "Together these used 35 vCPU-minutes."]}}